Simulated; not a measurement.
{"formula": "Lu3C2H", "space_group": "Immm", "property": "orbital make-up of the electronic states", "method": {"name": "r²SCAN, with Löwdin's projections of the states", "program": "our DFT code", "known_error": "In our tests on 61 crystals, our DFT code and VASP agreed within 0.05 eV on a centre and 1 point on a share nine times in ten, but another choice of orbitals often changes a share by 10 to 60% of itself, and typically moves a centre by 0.1 eV, or by 0.3 for an early metal's d and 0.7 for a metal's p."}, "notes": ["Our DFT code projects the states on free atoms' orbitals, made orthogonal by Löwdin's method, and our own script averages over energy, so counts and shares are approximate.", "A shell's centre is the mean energy of the middle 80% of its filled states, over all its element's atoms, and its marks are the means around their 10% and 90% points. Its count includes its share of the bonds, so a formally empty shell has one too.", "Energies are from the Fermi level, and states are counted down to −12 eV, or −17 for Lu 5d and C 2p. A shell may have gaps between its marks, so its centre is a mean and needn't be a level. Weight in a distant band can pull a mark far out, and the centre too.", "Densities of states are of both spins, and are converged to about 5%, except beside narrow peaks and in dips. Those at the Fermi level are averaged over about 0.1 eV, so beside a steep edge they take in its tail.", "The rest of the states lies in shells that aren't named, such as most elements' outer s, or in no orbital, as between the atoms. Most metals' empty p shells aren't projected on, so their neighbours' counts and shares take in part of that weight.", "The d shell of Lu is wide enough to take in part of the neighbours' states, so its weight in the filled states and at the Fermi level can be too high.", "r²SCAN puts Lu's filled 4f levels too high, so their centre is too shallow.", "These states are calculated without spin–orbit coupling, which would split Lu 4f."], "caution": "The crystal's structure or ground state is in some doubt; see the notes after the results.", "values": {"filled_shells": {"Lu 5d": {"electrons_per_atom": 1.9, "centre_eV": null, "lower_mark_eV": null, "upper_mark_eV": -0.9}, "Lu 4f": {"electrons_per_atom": 14.0, "centre_eV": -3.97, "lower_mark_eV": -4.1, "upper_mark_eV": -3.9}, "C 2p": {"electrons_per_atom": 3.4, "centre_eV": -1.73, "lower_mark_eV": -3.5, "upper_mark_eV": -0.8}, "H 1s": {"electrons_per_atom": 1.2, "centre_eV": -5.35, "lower_mark_eV": -6.0, "upper_mark_eV": -2.8}}, "states_at_the_fermi_level_per_eV_per_atom": 0.03, "mean_states_per_eV_per_atom_in_ranges_from_the_fermi_level": {"−1.5 to 0 eV": 0.67, "−0.3 to 0 eV": 0.082, "0 to 0.3 eV": 0.055, "0 to 1.5 eV": 0.26}, "shares_at_the_fermi_level_percent": {"Lu 5d": 61, "C 2p": 35, "Lu 4f": 2, "the rest": 2}, "states_at_the_fermi_level_per_eV_per_atom_of_its_element": {"Lu 5d": 0.037, "Lu 4f": 0.001, "C 2p": 0.031, "H 1s": 0.0}}, "structure": {"cell": {"a": 3.493, "b": 4.848, "c": 10.539}, "sites": [["Lu", "2a", 0, 0, 0], ["Lu", "4i", 0, 0, 0.3142], ["C", "4j", 0.5, 0, 0.1617], ["H", "2d", 0.5, 0, 0.5]], "relaxed_in": "r²SCAN", "starting_structure": "a guess, made by putting other elements into another crystal's structure, and relaxing or resizing it with learned potentials"}, "ground_state": {"method": "r²SCAN", "program": "our DFT code", "energy_above_hull_meV_per_atom": 0, "magnetic_order": "none"}, "notes_on_the_results": {"notes": ["Part of Lu 5d lies far down, among the s bands, which pull its lower mark down to −9.1 eV, and can pull its centre too, which comes out at −3.07 eV, so neither is given as a value.", "Within 1.5 eV of the Fermi level the density of states, per eV and atom and averaged over about 0.1 eV, is highest (1.70) at −1.35 eV. It stays above half of that from −1.58 to −1.02 eV, which reaches beyond those 1.5 eV. Within 1.5 eV of the Fermi level it is lowest (0.026) at +0.05 eV.", "The remaining notes are on the crystal's structure and ground state.", "The ground state's bands, in r²SCAN, touch or overlap only slightly, and that functional can close a real gap."]}, "run_times": {"this_property": ["Our DFT code, r²SCAN single point with density of states (6 atoms, 11×11×11 k-mesh, 20×20×20 k-mesh for the density of states): 16 s on 16 vCPUs (AMD EPYC)."]}}